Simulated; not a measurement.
{"formula": "Fr2US4", "space_group": "I4/mmm", "property": "Bader charges", "method": {"name": "r²SCAN+rVV10, with Bader's analysis of the density", "program": "our DFT code", "known_error": "In our tests on over 100 crystals, our DFT code's and VASP's mean charges of an element differed by 0.01 e in the median, and by about 0.3 e at most, in perchlorates, where our DFT code's match a calculation with all the electrons."}, "notes": ["A Bader charge is not an oxidation state: in a salt it's usually smaller, and in an alloy it also counts how the atoms share the space.", "Our own script averages the atoms' charges, and gives any maximum of the density on a bond between two like atoms of a non-metal or metalloid to those atoms.", "The values leave out spin–orbit coupling.", "The remaining notes are on the crystal's structure and ground state.", "Nearly all the compounds of Fr from which the hull is built are copies of like elements' compounds, so a missing competing phase is likelier than usual.", "The ground state's two gaps alone don't show whether spin–orbit coupling has inverted the bands.", "With spin–orbit coupling a gap in r²SCAN+rVV10 is usually too narrow, unless the bands are inverted, so it needn't be nearer the real one than the gap without."], "caution": "The crystal's structure or ground state is in some doubt; see the notes after the results.", "structure": {"cell": {"a": 5.212, "c": 17.478}, "sites": [["Fr", "4e", 0, 0, 0.3487], ["U", "2a", 0, 0, 0], ["S", "4c", 0, 0.5, 0], ["S", "4e", 0, 0, 0.14]], "relaxed_in": "r²SCAN+rVV10", "starting_structure": "a guess, made by putting other elements into another crystal's structure, with its cell estimated from like compounds, by learned potentials and a fit to DFT's volumes"}, "values": {"mean_charges_e": {"Fr": 0.83, "U": 2.16, "S": -0.95}, "mean_basin_volumes_Å3": {"Fr": 42.9, "U": 17.4, "S": 32.3}}, "ground_state": {"method": "r²SCAN+rVV10", "program": "our DFT code", "energy_above_hull_meV_per_atom": 0, "magnetic_order": "none"}, "notes_on_the_results": {"notes": ["The basins leave out 2% of the cell, where the density is under 0.001 electrons per bohr³.", "The remaining notes are on the crystal's structure and ground state.", "At its size, the gap in r²SCAN+rVV10 is typically 20 to 40% too narrow, by our tests, and can be under half the real one."]}, "run_times": {"this_property": ["Our DFT code, r²SCAN+rVV10 single point with Bader charges (7 atoms, 147 k-points): 46 s on 4 vCPUs (Intel Xeon)."]}}